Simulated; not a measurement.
{"series": "Adsorption of the compounds MCl4 on amorphous Al₂O₃ with 7.2 F per nm², beyond DFT", "what_changes": "the central atom M", "about": "These values are gathered from the members' own records, and the series may have further members that aren't given here. A pair of members is compared in the methods that have both. The methods disagree on it if two put it in opposite orders, each by more than any stated margin, and it's otherwise too close to tell if one is within that margin. Signs are counted likewise. A percentage is null where the mean size is within the margin. Agreement between methods doesn't show that they're right.", "quantities": [{"quantity": "adsorption energy, in eV", "methods_and_checks": ["Plane-wave PAW DFT, with one adsorbate in a periodic slab's cell. A learned potential proposed the poses, r²SCAN+rVV10 relaxed the best, and the other functionals took its lowest structure, which they relaxed again on metals and left as it was elsewhere, so another form may be lower in them. Each value is for the lowest structure found in which the adsorbate stays whole, counted from the clean slab and the free adsorbate, and is negative for binding. A member that reacted in every start, or in effect in its lowest structure, is missing. Reactions weren't searched for and no barrier was calculated, so a member with no remark on a lower product may be only metastable too. Members can also differ in their cell, as each one's coverage shows, and unlike surfaces in their slab's thickness and in how fully they're ended. The methods beyond DFT are single points on r²SCAN+rVV10's structures. The RPA takes the whole slab and PBEsol's orbitals, and rSE adds renormalised single excitations. A CCSD(T)-corrected value is RPA+rSE's on the slab, or failing that r²SCAN+rVV10's, plus CCSD(T)'s difference from it on a capped cluster."], "members": [{"member": "SiCl4", "note": "0.9 per nm²; Cl partly bonded to the surface's Al at 2.72 Å; counted from a metastable form of the clean slab; in r²SCAN+rVV10 its class is unchecked against measurements; in RPA+rSE its class is unchecked against measurements", "RPA+rSE": -0.55, "RPA": -0.41, "r²SCAN+rVV10": -0.61, "rev-vdW-DF2": -0.52, "RPBE-D3": -0.53, "HSE06-D3": -0.74, "ωB97M-V": -0.66}, {"member": "TiCl4", "note": "0.9 per nm²; Ti bonded to the surface's O at 1.73 Å, with 1 Ti–Cl bond much stretched, with 3 Al–O and 1 Al–F bonds of the slab opened, reaching below the outermost atoms; counted from a metastable form of the clean slab; in r²SCAN+rVV10 its class is unchecked against measurements; its own record has a doubt; in RPA+rSE its class is unchecked against measurements", "RPA+rSE": -1.49, "RPA": -1.34, "r²SCAN+rVV10": -1.62, "rev-vdW-DF2": -1.28, "RPBE-D3": -1.19, "HSE06-D3": -1.87, "ωB97M-V": -1.68}, {"member": "HfCl4", "note": "0.9 per nm²; Hf bonded to the surface's O at 1.87 Å, with 3 Al–O and 1 Al–F bonds of the slab opened, reaching below the outermost atoms, in effect an addition, in which the metal has largely pulled an O out of the surface; counted from a metastable form of the clean slab; the search also met a lower product of a reaction, at -1.91 eV in r²SCAN+rVV10; in r²SCAN+rVV10 its class is unchecked against measurements; in RPA+rSE its class is unchecked against measurements", "RPA+rSE": -1.68, "RPA": -1.5, "r²SCAN+rVV10": -1.78, "rev-vdW-DF2": -1.44, "RPBE-D3": -1.28, "HSE06-D3": -1.99, "ωB97M-V": -1.82}], "agreement": {"margin": 0.05, "all methods": {"on_each_member's_sign": {"agree": 3, "disagree": 0}, "on_each_pair's_order": {"agree": 3, "disagree": 0}}, "RPA against RPA+rSE": {"on_each_member's_sign": {"agree": 3, "disagree": 0}, "on_each_pair's_order": {"agree": 3, "disagree": 0}, "mean_difference": 0.157, "mean_absolute_difference_as_percent_of_the_mean_size": 12.6, "mean_absolute_difference_in_changes_between_members_as_percent_of_their_mean_size": 3.5}, "r²SCAN+rVV10 against RPA+rSE": {"on_each_member's_sign": {"agree": 3, "disagree": 0}, "on_each_pair's_order": {"agree": 3, "disagree": 0}, "mean_difference": -0.0967, "mean_absolute_difference_as_percent_of_the_mean_size": 7.8, "mean_absolute_difference_in_changes_between_members_as_percent_of_their_mean_size": 6.2}, "rev-vdW-DF2 against RPA+rSE": {"on_each_member's_sign": {"agree": 3, "disagree": 0}, "on_each_pair's_order": {"agree": 3, "disagree": 0}, "mean_difference": 0.16, "mean_absolute_difference_as_percent_of_the_mean_size": 12.9, "mean_absolute_difference_in_changes_between_members_as_percent_of_their_mean_size": 18.6}, "RPBE-D3 against RPA+rSE": {"on_each_member's_sign": {"agree": 3, "disagree": 0}, "on_each_pair's_order": {"agree": 3, "disagree": 0}, "mean_difference": 0.24, "mean_absolute_difference_as_percent_of_the_mean_size": 19.4, "mean_absolute_difference_in_changes_between_members_as_percent_of_their_mean_size": 33.6}, "HSE06-D3 against RPA+rSE": {"on_each_member's_sign": {"agree": 3, "disagree": 0}, "on_each_pair's_order": {"agree": 3, "disagree": 0}, "mean_difference": -0.293, "mean_absolute_difference_as_percent_of_the_mean_size": 23.7, "mean_absolute_difference_in_changes_between_members_as_percent_of_their_mean_size": 16.8}, "ωB97M-V against RPA+rSE": {"on_each_member's_sign": {"agree": 3, "disagree": 0}, "on_each_pair's_order": {"agree": 3, "disagree": 0}, "mean_difference": -0.147, "mean_absolute_difference_as_percent_of_the_mean_size": 11.8, "mean_absolute_difference_in_changes_between_members_as_percent_of_their_mean_size": 7.1}}}]}